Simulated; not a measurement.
{"series": "Adsorption of the compounds MCl4 on bare rutile GeO₂(110)", "what_changes": "the central atom M", "about": "These values are gathered from the members' own records, and the series may have further members that aren't given here. A pair of members is compared in the methods that have both. The methods disagree on it if two put it in opposite orders, each by more than any stated margin, and it's otherwise too close to tell if one is within that margin. Signs are counted likewise. A percentage is null where the mean size is within the margin. Agreement between methods doesn't show that they're right.", "quantities": [{"quantity": "adsorption energy, in eV", "methods_and_checks": ["Plane-wave PAW DFT, with one adsorbate in a periodic slab's cell. A learned potential proposed the poses, r²SCAN+rVV10 relaxed the best, and the other functionals took its lowest structure, which they relaxed again on metals and left as it was elsewhere, so another form may be lower in them. Each value is for the lowest structure found in which the adsorbate stays whole, counted from the clean slab and the free adsorbate, and is negative for binding. A member that reacted in every start, or in effect in its lowest structure, is missing. Reactions weren't searched for and no barrier was calculated, so a member with no remark on a lower product may be only metastable too. Members can also differ in their cell, as each one's coverage shows, and unlike surfaces in their slab's thickness and in how fully they're ended."], "members": [{"member": "SiCl4", "note": "0.9 per nm²; no bond to the surface; the search also met a lower product of a reaction, at -1.95 eV in r²SCAN+rVV10; its class is unchecked against measurements", "r²SCAN+rVV10": -0.72, "rev-vdW-DF2": -0.58, "RPBE-D3": -0.5, "HSE06-D3": -0.81, "ωB97M-V": -0.81}, {"member": "TiCl4", "note": "0.9 per nm²; Ti bonded to the surface's O at 2.00 Å, with 2 Ti–Cl bonds much stretched; the search also met a lower product of a reaction, at -2.06 eV in r²SCAN+rVV10; its class is unchecked against measurements; its own record has a doubt", "r²SCAN+rVV10": -1.46, "rev-vdW-DF2": -1.06, "RPBE-D3": -0.88, "HSE06-D3": -1.61, "ωB97M-V": -1.54}, {"member": "ZrCl4", "note": "0.9 per nm²; Zr bonded to the surface's O at 2.16 Å; its class is unchecked against measurements", "r²SCAN+rVV10": -2.38, "rev-vdW-DF2": -1.91, "RPBE-D3": -1.64, "HSE06-D3": -2.56, "ωB97M-V": -2.57}, {"member": "HfCl4", "note": "0.9 per nm²; Hf bonded to the surface's O at 2.13 Å; its class is unchecked against measurements", "r²SCAN+rVV10": -2.31, "rev-vdW-DF2": -1.83, "RPBE-D3": -1.54, "HSE06-D3": -2.48, "ωB97M-V": -2.5}], "agreement": {"margin": 0.05, "all methods": {"on_each_member's_sign": {"agree": 4, "disagree": 0}, "on_each_pair's_order": {"agree": 6, "disagree": 0}}, "rev-vdW-DF2 against r²SCAN+rVV10": {"on_each_member's_sign": {"agree": 4, "disagree": 0}, "on_each_pair's_order": {"agree": 6, "disagree": 0}, "mean_difference": 0.372, "mean_absolute_difference_as_percent_of_the_mean_size": 21.7, "mean_absolute_difference_in_changes_between_members_as_percent_of_their_mean_size": 18.7}, "RPBE-D3 against r²SCAN+rVV10": {"on_each_member's_sign": {"agree": 4, "disagree": 0}, "on_each_pair's_order": {"agree": 6, "disagree": 0}, "mean_difference": 0.578, "mean_absolute_difference_as_percent_of_the_mean_size": 33.6, "mean_absolute_difference_in_changes_between_members_as_percent_of_their_mean_size": 31.0}, "HSE06-D3 against r²SCAN+rVV10": {"on_each_member's_sign": {"agree": 4, "disagree": 0}, "on_each_pair's_order": {"agree": 6, "disagree": 0}, "mean_difference": -0.148, "mean_absolute_difference_as_percent_of_the_mean_size": 8.6, "mean_absolute_difference_in_changes_between_members_as_percent_of_their_mean_size": 5.0}, "ωB97M-V against r²SCAN+rVV10": {"on_each_member's_sign": {"agree": 4, "disagree": 0}, "on_each_pair's_order": {"agree": 6, "disagree": 0}, "mean_difference": -0.138, "mean_absolute_difference_as_percent_of_the_mean_size": 8.0, "mean_absolute_difference_in_changes_between_members_as_percent_of_their_mean_size": 7.4}}}]}